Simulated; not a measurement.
{"material": "amorphous Ge₁₅Ga₈Te₇₇", "family": "chalcogenide glasses", "design": {"Ge": 15, "As": 0, "Sb": 0, "Si": 0, "Ga": 8, "chalcogens": {"Te": 100}}, "nominal_atomic_percent": {"Ge": 15, "Ga": 8, "Te": 77.0}, "method": "One small cell of this glass, which a learned potential quenched from the melt. r²SCAN-D3 in the DFT code relaxed the atoms without spin, in a cell whose volume the potential had set, and HSE06 was run on the result. A gap lies between a cell's highest filled and lowest empty levels at Γ. The gap without tail states leaves about four orbitals per hundred atoms out of each band. The formation energy is from the elements' crystals, with no correction. The quench is many orders of magnitude faster than any real melt's, and the glass has no hydrogen or pores, so a deposited film may be denser or lighter. This composition may crystallise or unmix when it is really melted. In tests r²SCAN-D3 lowered the potential's resting cells by 20 to 75 meV/atom, so the potential's structures are approximate.", "check_against_measurements": "None of these values has been checked against measurements.", "atoms_in_the_cell": {"Ga": 8, "Ge": 12, "Te": 63}, "shows_crystalline_order": false, "formation_energy_ev_per_atom": -0.019, "r2scan_gap_ev": 0.185, "r2scan_gap_without_tail_states_ev": 1.009, "hse06_gap_ev": 0.301, "hse06_gap_without_tail_states_ev": 1.36, "relaxation": {"converged": true, "steps": 32, "energy_change_ev": -2.639, "largest_force_left_ev_per_angstrom": 0.041}, "structure_from_the_learned_potential": {"cubic_cell_side_angstrom": 14.299, "positions_angstrom": {"Ga": [[10.037, 4.164, 2.341], [12.734, 0.253, 7.671], [3.836, 0.77, 5.621], [6.023, 0.423, 8.417], [1.134, 8.86, 10.931], [3.987, 4.115, 12.488], [11.094, 3.418, 6.087], [9.538, 2.256, 9.419]], "Ge": [[3.078, 9.841, 14.167], [11.588, 6.585, 14.146], [5.502, 7.892, 11.721], [0.154, 11.654, 13.174], [1.445, 12.149, 6.665], [3.505, 2.735, 1.887], [2.663, 6.387, 9.354], [13.016, 3.663, 14.143], [11.955, 0.168, 11.398], [5.059, 1.449, 0.469], [0.637, 8.562, 2.485], [13.623, 10.005, 0.636]], "Te": [[5.963, 7.205, 7.517], [7.03, 13.379, 12.281], [1.906, 13.674, 4.607], [2.714, 12.179, 13.064], [13.95, 9.179, 4.942], [1.936, 4.444, 10.926], [2.682, 12.716, 8.892], [3.679, 8.886, 10.003], [0.82, 2.276, 13.434], [3.805, 5.471, 7.205], [7.248, 2.778, 0.121], [7.791, 2.793, 2.854], [11.546, 9.11, 13.593], [10.826, 0.016, 4.036], [4.223, 1.445, 12.315], [6.42, 5.97, 3.377], [12.058, 5.006, 12.111], [8.732, 10.045, 7.46], [9.224, 11.798, 12.99], [2.541, 10.455, 2.347], [4.23, 3.026, 4.374], [12.918, 13.707, 13.724], [3.511, 5.015, 0.631], [13.812, 1.146, 9.856], [10.912, 9.956, 3.764], [6.529, 12.507, 9.746], [11.046, 4.198, 8.543], [9.234, 6.065, 0.738], [1.253, 1.441, 1.765], [1.434, 7.93, 13.348], [5.239, 13.44, 1.646], [8.369, 11.003, 1.286], [13.182, 12.075, 7.029], [10.941, 5.427, 4.45], [4.648, 8.092, 3.71], [6.529, 10.124, 4.159], [9.095, 1.713, 5.577], [9.063, 6.771, 10.611], [13.215, 1.859, 5.543], [0.236, 7.271, 9.034], [7.585, 9.097, 10.621], [10.712, 12.461, 10.21], [13.939, 10.945, 10.73], [7.746, 5.942, 5.807], [3.356, 1.064, 8.303], [5.208, 11.231, 6.358], [10.042, 1.841, 11.938], [10.021, 0.001, 8.024], [0.17, 5.911, 5.621], [6.276, 13.842, 5.851], [7.014, 2.73, 9.044], [12.401, 11.779, 2.265], [6.099, 5.357, 11.572], [1.956, 6.223, 3.502], [1.019, 3.507, 6.72], [5.511, 8.916, 14.116], [7.976, 13.589, 2.17], [9.57, 11.855, 5.323], [11.39, 8.179, 9.903], [13.489, 5.714, 1.435], [10.881, 8.361, 7.197], [2.152, 9.678, 6.12], [11.427, 2.201, 1.314]]}}, "structure_relaxed_by_dft": {"cubic_cell_side_angstrom": 14.299, "positions_angstrom": {"Ga": [[9.943, 4.331, 2.132], [12.576, 0.315, 7.589], [3.622, 0.612, 5.606], [5.984, 0.489, 8.408], [0.954, 8.707, 10.965], [4.2, 4.115, 12.718], [11.016, 3.399, 6.031], [9.505, 2.341, 9.375]], "Ge": [[3.091, 9.846, 14.174], [11.518, 6.829, 14.18], [5.501, 7.849, 11.573], [0.167, 11.641, 13.053], [1.189, 12.143, 6.772], [3.575, 2.628, 2.0], [2.6, 6.259, 9.456], [12.905, 3.914, 14.184], [12.031, 0.159, 11.312], [5.043, 1.196, 0.606], [0.812, 8.267, 2.647], [13.968, 9.92, 0.569]], "Te": [[5.491, 7.304, 6.853], [6.939, 13.706, 12.153], [1.783, 13.44, 4.61], [2.776, 12.161, 13.056], [13.943, 9.108, 4.941], [1.986, 4.828, 11.508], [2.782, 12.678, 8.769], [3.532, 8.73, 10.001], [0.748, 2.557, 13.541], [3.919, 5.179, 7.487], [7.294, 2.412, 0.116], [7.653, 3.109, 2.755], [11.59, 9.397, 13.749], [10.971, 14.228, 3.874], [4.132, 1.448, 12.474], [6.372, 5.742, 3.153], [12.092, 5.338, 12.112], [9.241, 8.995, 6.412], [8.977, 11.823, 12.243], [2.716, 10.208, 2.436], [4.222, 2.868, 4.5], [12.744, 13.504, 13.641], [3.964, 4.997, 0.953], [13.823, 1.145, 9.713], [10.919, 10.346, 3.293], [6.295, 12.577, 9.718], [10.954, 4.276, 8.424], [9.142, 6.372, 0.743], [1.107, 1.784, 1.869], [1.247, 8.033, 13.523], [5.271, 13.133, 1.692], [9.366, 11.652, 0.91], [12.925, 12.08, 7.095], [10.783, 5.479, 4.372], [4.502, 8.097, 4.207], [6.678, 9.956, 4.393], [9.096, 1.67, 5.51], [9.208, 6.905, 10.909], [13.189, 1.885, 5.493], [0.08, 6.89, 9.283], [7.313, 8.698, 9.908], [10.757, 12.443, 10.092], [14.041, 10.937, 10.577], [8.142, 5.897, 5.429], [3.275, 1.042, 8.265], [5.371, 11.247, 6.491], [10.17, 1.852, 11.854], [9.873, 0.1, 7.887], [0.189, 5.982, 5.812], [6.083, 13.84, 5.827], [6.968, 2.785, 8.923], [12.93, 12.169, 2.858], [6.057, 5.337, 11.343], [2.044, 6.024, 3.752], [0.656, 3.528, 7.016], [5.463, 8.828, 14.011], [7.965, 13.495, 2.346], [9.748, 11.772, 5.367], [11.284, 8.632, 10.356], [13.335, 5.935, 1.541], [11.59, 8.191, 7.564], [1.755, 9.592, 6.625], [11.376, 2.336, 1.296]]}}, "run_times": ["a learned potential's quench at 0.5 K/ps in LAMMPS, 4 melts to a run, 4 runs (400 atoms): 5,437 to 5,522 s each on 4 vCPUs (AMD EPYC).", "a learned potential's quench of 6 small cells in LAMMPS (79 atoms): 312 s on 4 vCPUs (AMD EPYC).", "r²SCAN-D3 relaxation, 6 runs (79 to 83 atoms): 109 to 1,045 s each on 16 vCPUs (AMD EPYC, Intel Xeon).", "r²SCAN-D3 single point, 6 runs (79 to 83 atoms): 10 to 18 s each on 16 vCPUs (AMD EPYC).", "HSE06 single point, 6 runs (79 to 83 atoms): 34 to 174 s each on 16 vCPUs (AMD EPYC, Intel Xeon)."]}